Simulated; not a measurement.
{"material": "Pm-3m YZn(111) on R-3m Bi₂Te₃(0001)", "family": "metals on semiconductors and insulators", "design": {"substrate": "Bi2Te3", "film": "YZn", "fit": 1}, "method": "One abrupt interface between two stoichiometric slabs in vacuum, at 0 K, with the film strained to the substrate. Indices are on the axes of each space group's standard setting. Each crystal was relaxed beforehand in r²SCAN+rVV10 in VASP. The learned potential PET-MAD ranked its faces and endings, and with D3 chose the arrangement, and but for magnetic metals and some other magnets set the film's thinning and inner displacements and each slab's far face, which DFT holds as they are. r²SCAN+rVV10 in our DFT code (PAW, 480 eV, dipole correction) relaxed up to 6 Å on each side of the interface, and the same atoms of each slab alone, for up to three pairs of endings. The values are those of the pair with the highest work of separation less the cost of its two cuts, which is the potential's less what the bare slabs gain in DFT. Band edges are those of the unstrained bulk crystals in HSE06, plus any spin–orbit shift, lined up by the atoms' potentials in each slab's middle, and followed to the interface along any field there. The spin–orbit shifts of Bi₂Te₃ are HSE06's own, on that build. They're how far the whole zone's edges move, against the mean potential, when the coupling is turned on.", "check_against_measurements": {"summary": "The barriers were compared with published measurements on 249 pairs, whatever face was measured and with a pair's two barriers related by its measured gap, and were 0.45 eV off for electrons and 0.53 for holes (root mean square), with the largest misses on wide gaps. Their differences between two substrates under one metal beat predicting none, though for electrons only narrowly without the gaps of over 5 eV, but those between two metals on one substrate didn't: they were 0.44 eV off against 0.38, though 70% of those measured at 0.2 eV or more had the right sign. The works were compared with those of 62 pairs, mostly from liquid drops on ceramics or glass and then raised by 28% (the median by which the solid metals' calculated surface energies exceed their liquids' measured surface tensions), and were 0.76 J/m² too high on average, most of all on nitrides, SiC and diamond, and their differences were worse than predicting none (1.04 against 0.54 J/m²). The dipole is unchecked. Where two metals' barriers were calculated to differ by 0.65 eV or more, the measured difference was typically a third of that, so a ranking of metals is the calculation's, and may not hold in real contacts. The 25 electron barriers that were calculated at 0.6 eV or less, with 1.5 eV or more for holes, were 0.5 eV too low on average. About a fifth of the library was added after this comparison: most of its magnets, ordered alloys and semimetals, every crystal of over 24 atoms, and those with Pr, Nd or a noble gas. Eleven electron barriers with those metals, seven of them Cr's, were then 0.77 eV off, or 0.43 without Cr on BN, which was 2.2 eV too low. Three more were stopped unfinished.", "properties": {"electron barrier": {"bar": "missed, with an error in a change of substrate of 0.63 eV, against a bar of 0.40 and 1.31 for predicting no change", "least_change_taken_as_resolved": "0.65 eV"}, "hole barrier": {"bar": "missed, with an error in a change of substrate of 0.80 eV, against a bar of 0.40 and 1.71 for predicting no change", "least_change_taken_as_resolved": "0.8 eV"}}, "failed": {"a barrier's change between two metals on one substrate": "an error of 0.44 eV, against a bar of 0.40 and 0.38 for predicting no change", "work of separation": "an error in a change of 1.04 J/m², against a bar of 0.45 and 0.54 for predicting no change"}}, "known_limit": "Against measurements of liquid metals on crystals with a gap, this method's works of separation did worse than predicting no change. They are those of ideal, clean faces, and can be many times the measured ones, above all on diamond, SiC and nitrides. Our DFT code often warns that a k-mesh, which is shifted off Γ, lacks the crystal's symmetry. For 107 bulk crystals with that warning, the HSE06 gaps were within 0.1 eV of VASP's. Its effect on the slabs is untested.", "warnings": ["Nothing tests how far the two crystals would react in time, or whether this interface could be grown. Other faces, endings or oxygen contents can give very different values."], "caution": "Some of these results are doubtful; see the notes after them.", "substrate": {"formula": "Bi2Te3", "space_group": "R-3m", "lattice_lengths_A": [4.393, 4.393, 31.582], "face": "(0001)", "cells_in_the_ending": 1, "outer_planes_before_relaxing": "Te, Bi at 1.7 Å", "on_the_relaxed_bare_face": "each element's outermost atom lies at a depth of 0.0 Å for Te and 1.7 Å for Bi", "hse06_gap_eV": 0.08, "r2scan_rvv10_gap_without_spin_orbit_coupling_eV": 0.72, "spin_orbit_coupling_included": true, "bare_ionisation_energy_eV": 5.3, "bare_electron_affinity_eV": 5.21}, "film": {"formula": "YZn", "space_group": "Pm-3m", "lattice_lengths_A": [3.553, 3.553, 3.553], "face": "(111)", "cells_in_the_ending": 1, "outer_planes_before_relaxing": "Y, Zn at 1.0 Å, Y at 2.1 Å", "on_the_relaxed_bare_face": "each element's outermost atom lies at a depth of 0.0 Å for Y and 0.9 Å for Zn", "note": "The lattice lengths are the unstrained crystal's, and the bare levels the strained film's.", "bare_work_function_eV": 2.61}, "fit": "3 cells of YZn(111) on 4 of Bi₂Te₃(0001), with [11-2] along [1-210], in 66.9 Å² and 96 atoms; the film is strained by +1.0% and +1.0% in the plane and −0.5% along its normal", "values": {"electron_barrier_eV": null, "hole_barrier_eV": null, "work_of_separation_J_per_m2": 2.2, "shortest_distance_across_A": 3.03, "interface_dipole_eV": null}, "standard_errors": {"electron_barrier_eV": null, "hole_barrier_eV": null, "interface_dipole_eV": null}, "definitions": {"electron_barrier_eV": "The substrate's conduction edge less the Fermi level.", "hole_barrier_eV": "The Fermi level less the substrate's valence edge.", "work_of_separation_J_per_m2": "The energy to part the interface into two relaxed slabs, with the film still strained.", "shortest_distance_across_A": "The shortest distance between an atom of the substrate and one of the film.", "interface_dipole_eV": "How far joining raises the film's levels against the substrate's, from where a common vacuum level puts them.", "standard_errors": "Rough allowances for tied endings, a field in a slab, charge in r²SCAN's bands or a semimetal's gap on the k-mesh. They aren't statistical, and leave out the method's own error."}, "search": ["the learned potential PET-MAD, with D3's dispersion, relaxed 32 placings of 2 pairs of endings, and has a work of separation of 2.31 J/m² for this one", "Bi₂Te₃ ends, before relaxing and in one cell of its face, in Te, Bi at 1.7 Å", "YZn ends, before relaxing and in one cell of its face, in Y, Zn at 1.0 Å, Y at 2.1 Å"], "other_endings": null, "bonding": "shortest distance across 3.03 Å (Y–Te, the film's atom first); contacts within 1.17 times their covalent radii and 0.7 Å of both atoms' shortest: Y–Te 22.4 per nm² at 3.03–3.19 Å, Y–Bi 3.0 per nm² at 3.41–3.56 Å", "structure": {"cell_A": [[8.786, 0.0, 0.0], [-4.393, 7.609, 0.0], [0.0, 0.0, 56.0]], "symbols": "Te Bi Te Bi Te Te Bi Te Bi Te Te Bi Te Bi Te Te Bi Te Bi Te Te Bi Te Bi Te Te Bi Te Bi Te Te Bi Te Bi Te Te Bi Te Bi Te Te Bi Te Bi Te Te Bi Te Bi Te Te Bi Te Bi Te Te Bi Te Bi Te Zn Y Zn Y Zn Y Zn Y Zn Y Zn Y Zn Y Zn Y Zn Y Zn Y Zn Y Zn Y Zn Y Zn Y Zn Y Zn Y Zn Y Zn Y", "substrate_atoms": 60, "positions_from_the_learned_potential_A": [[0.01, 0.0, 6.99], [2.2, 1.27, 8.7], [0.0, 2.54, 10.76], [0.0, 0.0, 12.8], [2.2, 1.27, 14.52], [0.0, 2.54, 17.53], [2.2, 3.8, 19.25], [2.2, 1.27, 21.29], [0.0, 2.54, 23.33], [2.2, 3.8, 25.05], [2.2, 1.27, 28.06], [-0.0, 2.54, 29.78], [8.69, 0.02, 31.73], [2.0, 0.8, 33.59], [-0.03, 2.33, 35.58], [-2.19, 3.81, 6.99], [0.01, 5.08, 8.7], [-2.19, 6.34, 10.76], [-2.2, 3.8, 12.8], [-0.0, 5.07, 14.52], [-2.2, 6.34, 17.53], [-0.0, 7.61, 19.25], [-0.0, 5.07, 21.29], [-2.2, 6.34, 23.33], [-0.0, 7.61, 25.05], [0.0, 5.07, 28.06], [-2.2, 6.34, 29.78], [-2.04, 3.86, 31.86], [-2.37, 5.46, 34.56], [5.33, 2.4, 37.29], [4.4, 0.0, 6.99], [6.6, 1.27, 8.7], [4.4, 2.54, 10.76], [4.39, 0.0, 12.8], [6.59, 1.27, 14.52], [4.39, 2.54, 17.53], [6.59, 3.8, 19.25], [6.59, 1.27, 21.29], [4.39, 2.54, 23.33], [6.59, 3.8, 25.05], [6.59, 1.27, 28.06], [4.39, 2.54, 29.78], [-0.01, 7.57, 31.84], [6.02, 1.65, 33.65], [-2.56, 7.15, 37.3], [2.2, 3.81, 6.99], [4.4, 5.08, 8.7], [2.2, 6.34, 10.76], [2.2, 3.8, 12.8], [4.39, 5.07, 14.52], [2.2, 6.34, 17.53], [4.39, 7.61, 19.25], [4.39, 5.07, 21.29], [2.2, 6.34, 23.33], [4.39, 7.61, 25.05], [4.39, 5.07, 28.06], [2.2, 6.34, 29.78], [2.28, 3.81, 31.86], [3.81, 3.7, 34.46], [1.71, 5.71, 37.06], [1.58, 5.19, 49.01], [4.51, 0.12, 48.34], [7.43, 0.12, 47.44], [1.57, 5.19, 46.26], [4.51, 0.12, 45.28], [7.43, 0.12, 44.27], [1.57, 5.2, 43.22], [4.52, 0.11, 42.27], [7.5, 0.21, 41.04], [1.62, 5.28, 40.14], [4.53, 0.17, 39.32], [7.73, 0.54, 37.86], [1.58, 0.12, 49.01], [0.11, 2.66, 48.34], [3.04, 2.66, 47.44], [1.57, 0.12, 46.26], [0.11, 2.66, 45.28], [3.04, 2.66, 44.27], [1.58, 0.12, 43.28], [0.11, 2.66, 42.38], [2.9, 2.69, 41.0], [1.66, 0.06, 40.31], [0.14, 2.67, 39.58], [2.32, 2.66, 37.57], [5.97, 2.66, 49.01], [4.51, 5.19, 48.34], [-1.35, 5.19, 47.44], [5.97, 2.66, 46.26], [4.51, 5.2, 45.28], [-1.36, 5.2, 44.27], [5.97, 2.66, 43.28], [4.49, 5.19, 42.28], [-1.28, 5.08, 40.99], [5.87, 2.68, 40.29], [4.57, 5.24, 39.39], [-1.08, 4.48, 37.55]], "relaxed_positions_A": [[0.01, 0.0, 6.99], [2.2, 1.27, 8.7], [0.0, 2.54, 10.76], [0.0, 0.0, 12.8], [2.2, 1.27, 14.52], [0.0, 2.54, 17.53], [2.2, 3.8, 19.25], [2.2, 1.27, 21.29], [0.0, 2.54, 23.33], [2.2, 3.8, 25.05], [2.2, 1.27, 28.06], [0.0, 2.54, 29.78], [8.68, -0.0, 31.71], [1.99, 0.88, 33.63], [-0.06, 2.37, 35.53], [-2.19, 3.81, 6.99], [0.01, 5.08, 8.7], [-2.19, 6.34, 10.76], [-2.2, 3.8, 12.8], [0.0, 5.07, 14.52], [-2.2, 6.34, 17.53], [0.0, 7.61, 19.25], [0.0, 5.07, 21.29], [-2.2, 6.34, 23.33], [0.0, 7.61, 25.05], [0.0, 5.07, 28.06], [-2.2, 6.34, 29.78], [-2.01, 3.88, 31.86], [-2.33, 5.49, 34.6], [5.34, 2.42, 37.29], [4.4, 0.0, 6.99], [6.6, 1.27, 8.7], [4.4, 2.54, 10.76], [4.39, 0.0, 12.8], [6.59, 1.27, 14.52], [4.39, 2.54, 17.53], [6.59, 3.8, 19.25], [6.59, 1.27, 21.29], [4.39, 2.54, 23.33], [6.59, 3.8, 25.05], [6.59, 1.27, 28.06], [4.39, 2.54, 29.78], [-0.02, 7.56, 31.86], [6.06, 1.64, 33.62], [-2.49, 7.21, 37.25], [2.2, 3.81, 6.99], [4.4, 5.08, 8.7], [2.2, 6.34, 10.76], [2.2, 3.8, 12.8], [4.39, 5.07, 14.52], [2.2, 6.34, 17.53], [4.39, 7.61, 19.25], [4.39, 5.07, 21.29], [2.2, 6.34, 23.33], [4.39, 7.61, 25.05], [4.39, 5.07, 28.06], [2.2, 6.34, 29.78], [2.26, 3.8, 31.87], [3.84, 3.64, 34.47], [1.72, 5.73, 37.06], [1.59, 5.19, 48.98], [4.52, 0.12, 48.31], [7.45, 0.12, 47.42], [1.59, 5.19, 46.24], [4.52, 0.12, 45.25], [7.44, 0.12, 44.24], [1.59, 5.19, 43.2], [4.5, 0.08, 42.23], [7.53, 0.22, 41.09], [1.63, 5.29, 40.15], [4.53, 0.15, 39.3], [7.75, 0.55, 37.83], [1.59, 0.12, 48.98], [0.13, 2.65, 48.31], [3.06, 2.65, 47.42], [1.59, 0.12, 46.24], [0.13, 2.66, 45.25], [3.05, 2.66, 44.24], [1.58, 0.12, 43.24], [0.12, 2.65, 42.37], [2.89, 2.68, 40.97], [1.65, 0.0, 40.25], [0.15, 2.64, 39.55], [2.31, 2.69, 37.54], [5.98, 2.66, 48.98], [4.52, 5.19, 48.31], [-1.34, 5.19, 47.42], [5.98, 2.65, 46.24], [4.52, 5.19, 45.25], [-1.34, 5.19, 44.24], [5.99, 2.65, 43.26], [4.49, 5.16, 42.25], [-1.26, 5.07, 41.0], [5.87, 2.64, 40.28], [4.55, 5.18, 39.35], [-1.07, 4.53, 37.62]], "largest_force_eV_per_A": 0.027}, "notes_on_the_results": {"warnings": ["Spin–orbit coupling may close or invert Bi₂Te₃'s gap, so its edges may be out by a few tenths of an eV.", "The joined cell has rearranged, moving an atom of Te in Bi₂Te₃ by 4.5 Å, and another search could end elsewhere.", "The crystals have begun to react or mix, and the values include that. These atoms have lost at least half of their shortest bonds to their own crystal, and are bonded to the other: 1 Bi of Bi₂Te₃ (from Te to Y) and 1 Te of Bi₂Te₃ (from Bi to Y).", "The comparison with measurements had no search of the whole zone, and took every spin–orbit shift from r²SCAN, so it doesn't test how the edges of Bi₂Te₃ are found here."], "why_null": "Values of electron_barrier_eV, hole_barrier_eV, interface_dipole_eV and other_endings that aren't known to be sound are left out."}, "run_times": ["structure search with the learned potential PET-MAD and D3 (96 atoms): 190 s on 16 vCPUs (AMD EPYC).", "r²SCAN+rVV10 potentials and edges of a bulk crystal in our DFT code (5 atoms): 7 s on 16 vCPUs (AMD EPYC).", "HSE06 band edges of a bulk crystal in our DFT code (5 atoms): 10 s on 16 vCPUs (AMD EPYC).", "r²SCAN+rVV10 relaxation of a slab in our DFT code, 5 runs (36 to 96 atoms): 41 to 439 s each on 16 vCPUs (Intel Xeon).", "r²SCAN+rVV10 single point of a slab in our DFT code, 5 runs (36 to 96 atoms): 50 to 290 s each on 16 vCPUs (AMD EPYC, Intel Xeon).", "HSE06 band edges of Bi₂Te₃, at listed points and over the zone, in our DFT code (5 atoms): 14 s on 16 vCPUs (AMD EPYC).", "HSE06 band edges of Bi₂Te₃ over the zone, without and with spin–orbit coupling, each started from r²SCAN, in our DFT code (5 atoms): 174 s on 16 vCPUs (Intel Xeon)."]}